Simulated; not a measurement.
{"formula": "ZrNb3(PO4)6", "space_group": "R3", "property": "surface energy and band edges", "of": {"face": "(0 1 -1 5)", "terminations": ["O, with O at 0.12 Å and ZrO at 0.29 Å beneath it as cut", "PO, with 2 O at 0.17 Å beneath it as cut"]}, "method": {"name": "r²SCAN on a slab, with HSE06 for the band edges that are marked so", "program": "dft", "known_error": "We haven't tested such a face's values against measurement."}, "notes": ["The slab was started in the crystal's magnetic order, and no other was tried at the face.", "The surface stress is rough: in our test on one face of a metal, it went from 0.8 to 1.9 N/m with the mesh and the thickness.", "The moments are sizes, for each element's outermost atoms, however deep those lie. Each is within a sphere whose radius is about 0.4 of its atom's shortest bond, so a change in that bond at the face changes the value by that alone.", "The cut breaks 3.1 Nb–O (1.98 to 2.01 Å), 3.1 P–O (1.52 to 1.54 Å) and 1.5 Zr–O (2.06 Å) bonds per nm², for the two new faces together.", "The slab's two sides differ, so its energy and stress are their means, and any pair of numbers is in the order of the terminations.", "The slab's atoms weren't shaken in DFT, so any distortion that orders the orbitals at the face may have been missed. In our tests with a U on six faces whose ions have a choice of orbitals, shaking lowered two surface energies, by 12 and 23%.", "The slab is bare and stoichiometric. A learned potential (PET-OMat) chose its cut and starting positions, from which r²SCAN relaxed it, with its middle held. A reconstruction may have been missed.", "The remaining notes are on the crystal's structure and ground state.", "r²SCAN can choose the wrong magnetic order, or give one to a crystal that really has none."], "caution": "Some of these results are doubtful; see the notes after them.", "values": {"mean_surface_energy_J_per_m2": 1.08, "ionisation_energy_eV": null, "electron_affinity_eV": null, "mean_tensile_surface_stress_averaged_over_directions_N_per_m": 0.7, "outer_atoms_move_out_from_slab_middle_A": [{"O": 0.28}, {"P": 0.15, "O": 0.17}], "moment_within_spheres_of_topmost_atoms_μB": [{"Nb": 0.0}, {"Nb": 0.39}], "their_moment_within_spheres_in_the_crystal_μB": [{"Nb": 0.03}, {"Nb": 0.39}]}, "structure": {"cell": {"a": 8.784, "c": 22.283}, "sites": [["Zr", "3a", 0, 0, 0.0003], ["Nb", "3a", 0, 0, 0.2186], ["Nb", "3a", 0, 0, 0.502], ["Nb", "3a", 0, 0, 0.7189], ["P", "9b", 0.0492, 0.3834, 0.7769], ["P", "9b", 0.0566, 0.6747, 0.2776], ["O", "9b", 0.0066, 0.8222, 0.5547], ["O", "9b", 0.0257, 0.8314, 0.2683], ["O", "9b", 0.0431, 0.2083, 0.056], ["O", "9b", 0.042, 0.2075, 0.7691], ["O", "9b", 0.154, 0.4728, 0.1207], ["O", "9b", 0.1596, 0.7072, 0.6172], ["O", "9b", 0.1606, 0.4748, 0.833], ["O", "9b", 0.1706, 0.7117, 0.3332]], "relaxed_in": "r²SCAN", "starting_structure": "a guess, made by putting other elements into another crystal's structure, and relaxing or resizing it with learned potentials", "slab": {"atoms": 170, "thickness_A": 19.2, "surface_cell": {"a": 8.78, "b": 15.34, "gamma": 73.4}}}, "ground_state": {"method": "r²SCAN", "program": "dft", "energy_above_hull_meV_per_atom": 0, "magnetic_order": "ferromagnetic"}, "notes_on_the_results": {"notes": ["Once relaxed, the slab seems to have an electric field inside, which tilts its levels from one face to the other. So its levels are unreliable, and aren't given as values.", "Relaxing moves O atoms by up to 1.7 Å, so the values are of a face that has rearranged, and may no longer end as it was cut.", "The slab has next to no gap. That may be because its faces have states of their own or charge passes between them, but also because its d or f electrons have filled other orbitals than in the crystal, so all its values are doubtful.", "The surface stress isn't converged with thickness: a thinner slab gives 0.4 N/m.", "Another cut of this face gives 0.99 J/m², as the mean of its two sides.", "The remaining notes are on the crystal's structure and ground state.", "Without a U, the gap in r²SCAN of a compound with moments on an open d shell can be several times too narrow."]}, "run_times": {"this_property": ["The learned potential PET-OMat, first guess at the structure, which DFT may not use (34 atoms): 22 s on 4 vCPUs (AMD EPYC).", "The learned potential PET-OMat, screening and relaxations of candidate slabs, 7 runs: from 11 s (at most 96 atoms) to 16 min (at most 200 atoms, 12 faces) on 16 vCPUs, summing to 31 min.", "r²SCAN single point, 30 runs (spin-polarised): from 78 s (34 atoms, 96 k-points) to 35 min (102 atoms, 49 k-points, cell with vacuum) on 16 vCPUs, summing to 5.5 h.", "r²SCAN single point, 7 runs (170 atoms, spin-polarised, cell with vacuum): from 25 min to 37 min (both of those: 35 k-points) on 32 vCPUs (Intel Xeon), summing to 3.4 h.", "r²SCAN relaxation in a fixed cell, 14 runs (spin-polarised, cell with vacuum): from 4.4 min (68 atoms, 9 k-points, 9 steps) to 52 min (170 atoms, 6 k-points, 23 steps) on 16 vCPUs, summing to 4.1 h.", "r²SCAN relaxation in a fixed cell, 3 runs (170 atoms, 15 k-points, spin-polarised, cell with vacuum): from 17 min (6 steps) to 60 min (17 steps) on 32 vCPUs (Intel Xeon), summing to 1.7 h.", "r²SCAN single point with band energies, 4 runs (spin-polarised): from 14 s (34 atoms, 16 k-points, bands at 1 k-point) to 35 min (170 atoms, 12 k-points, bands at 17 k-points, cell with vacuum) on 16 vCPUs (Intel Xeon), summing to 68 min.", "r²SCAN single point with band energies, 3 runs (170 atoms, bands at 17 k-points, spin-polarised, cell with vacuum): from 36 min (35 k-points) to 44 min (28 k-points) on 32 vCPUs (Intel Xeon), summing to 2.0 h.", "HSE06 single point with band energies, 3 runs (34 atoms, 16 k-points, spin-polarised): from 96 s (bands at 3 k-points) to 10 min (bands at 19 k-points) on 16 vCPUs, summing to 15 min.", "PBEsol+U single point, 2 runs (34 atoms, 9 k-points, spin-polarised): 25 s each on 4 vCPUs (AMD EPYC).", "PBEsol+U search for the lowest filling of the orbitals (34 atoms, 9 k-points, spin-polarised, light settings): 3.9 min on 4 vCPUs (AMD EPYC).", "HSE06 single point with band energies (34 atoms, 16 k-points, bands at 18 k-points, spin-polarised): 5.5 min on 16 vCPUs (AMD EPYC).", "HSE06 single point, 5 runs (spin-polarised, cell with vacuum): from 10 min (102 atoms, 4 k-points) to 40 min (102 atoms, 6 k-points) on 16 vCPUs (Intel Xeon), summing to 2.0 h.", "Together these used 444 vCPU-hours.", "These runs were for 7 cuts of its faces together."]}}